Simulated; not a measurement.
{"material": "Pbca HfO₂(010) on R-3c Ga₂O₃(01-12)", "family": "junctions of semiconductors and insulators", "design": {"substrate": "Ga2O3 R-3c", "film": "HfO2 Pbca", "fit": 1}, "method": "One abrupt interface between two stoichiometric slabs in vacuum, at 0 K, with the film strained to the substrate. Indices are on the axes of each space group's standard setting. Each crystal was relaxed beforehand in r²SCAN+rVV10 in VASP. The learned potential PET-MAD ranked its faces and endings, and with D3 chose the arrangement, and but for magnetic metals and some other magnets set the film's thinning and inner displacements and each slab's far face, which DFT holds as they are. r²SCAN+rVV10 in our DFT code (PAW, 480 eV, dipole correction) relaxed up to 6 Å on each side of the interface, and the same atoms of each slab alone, for up to three pairs of endings. The values are those of the pair with the highest work of separation less the cost of its two cuts, which is the potential's less what the bare slabs gain in DFT. Band edges are those of the unstrained bulk crystals in HSE06, plus any spin–orbit shift from r²SCAN in VASP, lined up by the atoms' potentials in each slab's middle, and followed to the interface along any field there.", "check_against_measurements": {"summary": "The valence offsets were compared with published measurements on 103 pairs, whatever face was measured, and the conduction offsets on 40, many of them derived from measured gaps. They were 0.91 and 0.93 eV off (root mean square). Half of the valence offsets were within 0.38 eV, but 19 missed by over 1 eV, and the worst by 3.9 eV. Sorted afterwards, those with a face that is said to be made neutral by a partly filled plane, or with a warning of a field, did no better than predicting no change, and those with a gap of over 6 eV were about 1.2 eV off. The work and the dipole are unchecked. About a fifth of the library was added after this comparison: most of its magnets, ordered alloys and semimetals, every crystal of over 24 atoms, and those with Pr, Nd or a noble gas.", "properties": {"valence offset": {"bar": "missed, with a mean error in a change of 0.92 eV, against a bar of 0.35 and 1.76 for predicting no change", "least_change_taken_as_resolved": "0.95 eV"}, "conduction offset": {"bar": "missed, with a mean error in a change of 0.70 eV, against a bar of 0.35 and 1.42 for predicting no change", "least_change_taken_as_resolved": "0.95 eV"}}}, "known_limit": "Our DFT code often warns that a k-mesh, which is shifted off Γ, lacks the crystal's symmetry. For 107 bulk crystals with that warning, the HSE06 gaps were within 0.1 eV of VASP's. Its effect on the slabs is untested.", "warnings": ["Nothing tests how far the two crystals would react in time, or whether this interface could be grown. Other faces, endings or oxygen contents can give very different values."], "substrate": {"formula": "Ga2O3", "space_group": "R-3c", "lattice_lengths_A": [4.985, 4.985, 13.421], "face": "(01-12)", "cells_in_the_ending": 1, "outer_planes_before_relaxing": "O₂, Ga₂ at 0.3 Å, O₂ at 1.1 Å, Ga₂ at 1.9 Å", "on_the_relaxed_bare_face": "each element's outermost atom lies at a depth of 0.0 Å for O and 0.4 Å for Ga", "hse06_gap_eV": 4.63, "r2scan_rvv10_gap_without_spin_orbit_coupling_eV": 3.53, "spin_orbit_coupling_included": true, "bare_ionisation_energy_eV": 8.15, "bare_electron_affinity_eV": 3.52}, "film": {"formula": "HfO2", "space_group": "Pbca", "lattice_lengths_A": [5.037, 9.968, 5.214], "face": "(010)", "cells_in_the_ending": 1, "outer_planes_before_relaxing": "O₂, Hf₂ at 0.9 Å, O₂ at 1.8 Å, O₂ at 2.3 Å", "on_the_relaxed_bare_face": "each element's outermost atom lies at a depth of 0.0 Å for O and 1.0 Å for Hf", "note": "The lattice lengths are the unstrained crystal's, and the bare levels the strained film's.", "hse06_gap_eV": 6.01, "r2scan_rvv10_gap_without_spin_orbit_coupling_eV": 4.88, "spin_orbit_coupling_included": true, "bare_ionisation_energy_eV": 8.58, "bare_electron_affinity_eV": 2.57}, "fit": "1 cell of HfO₂(010) on 1 of Ga₂O₃(01-12), with [100] along [2-1-10], in 26.5 Å² and 98 atoms; the film is strained by +2.0% and −1.0% in the plane and −0.5% along its normal", "values": {"valence_offset_eV": 0.49, "conduction_offset_eV": 1.86, "work_of_separation_J_per_m2": 3.1, "shortest_distance_across_A": 1.82, "interface_dipole_eV": 0.91, "alignment": "staggered (type II), with the lower conduction edge in Ga₂O₃ and the higher valence edge in HfO₂"}, "standard_errors": {}, "definitions": {"valence_offset_eV": "The film's valence edge less the substrate's.", "conduction_offset_eV": "The film's conduction edge less the substrate's.", "work_of_separation_J_per_m2": "The energy to part the interface into two relaxed slabs, with the film still strained.", "shortest_distance_across_A": "The shortest distance between an atom of the substrate and one of the film.", "interface_dipole_eV": "How far joining raises the film's levels against the substrate's, from where a common vacuum level puts them."}, "search": ["the learned potential PET-MAD, with D3's dispersion, relaxed 32 placings, and has a work of separation of 3.04 J/m² for this one", "Ga₂O₃ ends, before relaxing and in one cell of its face, in O₂, Ga₂ at 0.3 Å, O₂ at 1.1 Å, Ga₂ at 1.9 Å", "HfO₂ ends, before relaxing and in one cell of its face, in O₂, Hf₂ at 0.9 Å, O₂ at 1.8 Å, O₂ at 2.3 Å"], "other_endings": [], "bonding": "shortest distance across 1.82 Å (O–Ga, the film's atom first); contacts within 1.17 times their covalent radii and 0.7 Å of both atoms' shortest: O–Ga 7.5 per nm² at 1.82–1.85 Å, Hf–O 7.5 per nm² at 2.12–2.14 Å", "structure": {"cell_A": [[4.985, 0.0, 0.0], [0.0, 5.32, 0.0], [0.0, 0.0, 50.4]], "symbols": "O O Ga Ga O O Ga Ga O O O O Ga Ga O O Ga Ga O O O O Ga Ga O O Ga Ga O O O O Ga Ga O O Ga Ga O O O O Ga Ga O O Ga Ga O O O O Hf Hf O O O O Hf Hf O O O O Hf Hf O O O O Hf Hf O O O O Hf Hf O O O O Hf Hf O O O O Hf Hf O O O O Hf Hf O O", "substrate_atoms": 50, "positions_from_the_learned_potential_A": [[0.73, 3.52, 6.78], [1.76, 0.87, 6.77], [2.32, 2.64, 7.2], [0.18, 5.3, 7.2], [4.03, 1.43, 7.76], [3.45, 4.09, 7.76], [4.94, 2.93, 8.58], [2.54, 0.27, 8.58], [1.71, 2.19, 9.01], [0.78, 4.85, 9.01], [3.26, 0.43, 10.36], [4.22, 3.09, 10.36], [0.0, 4.99, 10.73], [2.49, 2.33, 10.73], [1.51, 3.79, 11.49], [0.98, 1.13, 11.49], [2.49, 5.26, 12.25], [4.99, 2.6, 12.25], [4.23, 4.5, 12.59], [3.25, 1.84, 12.59], [0.76, 2.76, 14.02], [1.74, 0.1, 14.02], [2.49, 2.0, 14.36], [4.99, 4.66, 14.36], [4.01, 0.81, 15.12], [3.47, 3.47, 15.12], [4.99, 2.28, 15.88], [2.49, 4.94, 15.88], [1.74, 1.52, 16.22], [0.76, 4.18, 16.22], [3.25, 5.1, 17.65], [4.23, 2.44, 17.65], [4.99, 4.33, 17.99], [2.49, 1.67, 17.99], [1.51, 3.14, 18.77], [0.98, 0.48, 18.76], [2.49, 4.61, 19.51], [0.0, 1.96, 19.51], [4.23, 3.85, 19.84], [3.26, 1.18, 19.84], [0.78, 2.11, 21.3], [1.7, 4.79, 21.3], [2.52, 1.34, 21.6], [4.93, 4.03, 21.61], [3.98, 0.16, 22.39], [3.46, 2.84, 22.27], [0.04, 1.65, 23.07], [2.42, 4.27, 23.13], [1.83, 0.93, 23.58], [0.62, 3.65, 23.52], [0.7, 4.77, 43.63], [3.19, 0.49, 43.62], [4.84, 0.95, 42.63], [2.35, 4.31, 42.63], [3.64, 2.75, 41.84], [1.15, 2.51, 41.84], [3.71, 5.28, 41.21], [1.22, 5.3, 41.22], [2.44, 1.54, 40.4], [4.93, 3.72, 40.39], [1.83, 3.29, 39.46], [4.33, 1.97, 39.46], [4.34, 4.61, 38.64], [1.85, 0.65, 38.64], [4.95, 1.1, 37.71], [2.45, 4.16, 37.71], [1.17, 2.7, 36.8], [3.66, 2.56, 36.81], [1.19, 5.23, 36.33], [3.68, 0.04, 36.33], [2.4, 1.5, 35.43], [4.89, 3.76, 35.43], [3.0, 3.3, 34.5], [0.5, 1.96, 34.5], [0.5, 4.62, 33.68], [2.99, 0.64, 33.67], [4.89, 1.1, 32.75], [2.39, 4.16, 32.75], [3.68, 2.69, 31.85], [1.19, 2.57, 31.85], [3.66, 5.22, 31.37], [1.17, 0.04, 31.37], [2.45, 1.5, 30.47], [4.94, 3.76, 30.47], [1.82, 3.28, 29.5], [4.35, 1.95, 29.56], [4.35, 4.64, 28.75], [1.84, 0.64, 28.72], [4.98, 1.11, 27.8], [2.44, 4.15, 27.75], [1.21, 2.62, 26.71], [3.71, 2.64, 27.01], [1.18, 5.22, 26.36], [3.67, 0.05, 26.52], [2.55, 1.5, 25.49], [4.83, 3.75, 25.5], [2.9, 3.63, 24.8], [4.5, 1.68, 24.82]], "relaxed_positions_A": [[0.73, 3.52, 6.78], [1.76, 0.87, 6.77], [2.32, 2.64, 7.2], [0.18, 5.3, 7.2], [4.03, 1.43, 7.76], [3.45, 4.09, 7.76], [4.94, 2.93, 8.58], [2.54, 0.27, 8.58], [1.71, 2.19, 9.01], [0.78, 4.85, 9.01], [3.26, 0.43, 10.36], [4.22, 3.09, 10.36], [0.0, 4.99, 10.73], [2.49, 2.33, 10.73], [1.51, 3.79, 11.49], [0.98, 1.13, 11.49], [2.49, 5.26, 12.25], [4.99, 2.6, 12.25], [4.23, 4.5, 12.59], [3.25, 1.84, 12.59], [0.76, 2.76, 14.02], [1.74, 0.1, 14.02], [2.49, 2.0, 14.36], [4.99, 4.66, 14.36], [4.01, 0.81, 15.12], [3.47, 3.47, 15.12], [4.99, 2.28, 15.88], [2.49, 4.94, 15.88], [1.74, 1.52, 16.22], [0.76, 4.18, 16.22], [3.25, 5.1, 17.65], [4.23, 2.44, 17.65], [4.99, 4.33, 17.99], [2.49, 1.67, 17.99], [1.52, 3.14, 18.76], [0.98, 0.48, 18.76], [2.49, 4.61, 19.52], [0.0, 1.96, 19.51], [4.23, 3.86, 19.83], [3.26, 1.18, 19.84], [0.78, 2.12, 21.29], [1.7, 4.8, 21.29], [2.52, 1.35, 21.61], [4.94, 4.03, 21.61], [3.99, 0.17, 22.37], [3.46, 2.85, 22.26], [0.04, 1.65, 23.07], [2.43, 4.28, 23.13], [1.84, 0.93, 23.57], [0.63, 3.65, 23.52], [0.7, 4.77, 43.62], [3.19, 0.49, 43.62], [4.84, 0.95, 42.63], [2.34, 4.31, 42.63], [3.64, 2.75, 41.83], [1.15, 2.51, 41.84], [3.71, 5.28, 41.21], [1.22, 5.3, 41.21], [2.44, 1.54, 40.39], [4.93, 3.72, 40.39], [1.83, 3.29, 39.46], [4.32, 1.97, 39.46], [4.34, 4.61, 38.63], [1.85, 0.65, 38.64], [4.94, 1.1, 37.7], [2.45, 4.15, 37.7], [1.16, 2.69, 36.8], [3.66, 2.56, 36.8], [1.19, 5.22, 36.33], [3.68, 0.03, 36.33], [2.39, 1.5, 35.42], [4.89, 3.76, 35.43], [2.99, 3.3, 34.5], [0.5, 1.96, 34.5], [0.5, 4.62, 33.67], [2.99, 0.64, 33.67], [4.89, 1.1, 32.75], [2.39, 4.15, 32.75], [3.68, 2.69, 31.85], [1.19, 2.57, 31.85], [3.66, 5.22, 31.37], [1.16, 0.03, 31.37], [2.45, 1.5, 30.47], [4.94, 3.76, 30.47], [1.82, 3.28, 29.5], [4.35, 1.95, 29.56], [4.35, 4.63, 28.74], [1.85, 0.64, 28.71], [4.98, 1.11, 27.8], [2.44, 4.15, 27.76], [1.22, 2.62, 26.71], [3.71, 2.64, 26.99], [1.18, 5.22, 26.35], [3.67, 0.06, 26.51], [2.55, 1.49, 25.49], [4.84, 3.76, 25.51], [2.91, 3.64, 24.79], [4.5, 1.67, 24.81]], "largest_force_eV_per_A": 0.048}, "run_times": ["structure search with the learned potential PET-MAD and D3 (98 atoms): 282 s on 16 vCPUs (AMD EPYC).", "r²SCAN+rVV10 potentials and edges of a bulk crystal in our DFT code, 2 runs (10 to 24 atoms): 5 to 12 s each on 16 vCPUs (AMD EPYC, Intel Xeon).", "HSE06 band edges of a bulk crystal in our DFT code (10 atoms): 7 s on 16 vCPUs (AMD EPYC).", "HSE06 band edges of a bulk crystal in our DFT code (24 atoms): 25 s on 60 vCPUs (AMD EPYC).", "r²SCAN+rVV10 relaxation of a slab in our DFT code, 3 runs (48 to 98 atoms): 33 to 216 s each on 16 vCPUs (AMD EPYC, Intel Xeon).", "r²SCAN+rVV10 single point of a slab in our DFT code, 3 runs (48 to 98 atoms): 14 to 64 s each on 16 vCPUs (AMD EPYC)."]}